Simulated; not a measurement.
{"series": "F in conducting borides, oxides and phosphides, at vacancies", "what_changes": "the host", "about": "These values are gathered from the members' own records, and the series may have further members that aren't given here. A pair of members is compared in the methods that have both. The methods disagree on it if two put it in opposite orders, each by more than any stated margin, and it's otherwise too close to tell if one is within that margin. Signs are counted likewise. A percentage is null where the mean size is within the margin. Agreement between methods doesn't show that they're right.", "quantities": [{"quantity": "the static solution energy from the guest's element, with the removed atom going to its own pure element, in eV", "methods_and_checks": ["The guest's element is taken as F₂ gas. Calculated in VASP, in an ideal crystal, at r²SCAN's structures, which began from learned potentials' searches. The other methods are single points. We found no sound measurement for this sort of guest and host, so these values are unchecked."], "members": [{"member": "TiB₂ (B site)", "r²SCAN": 3.45, "r²SCAN+rVV10": 3.4, "PBEsol": 3.75, "RPBE": 3.88}, {"member": "TiB₂ (Ti site)", "r²SCAN": 5.85, "r²SCAN+rVV10": 5.87, "PBEsol": 6.27, "RPBE": 6.02}, {"member": "ZrB₂ (B site)", "r²SCAN": 2.5, "r²SCAN+rVV10": 2.48, "PBEsol": 2.88, "RPBE": 3.04}, {"member": "ZrB₂ (Zr site)", "r²SCAN": 4.79, "r²SCAN+rVV10": 4.85, "PBEsol": 5.3, "RPBE": 5.08}, {"member": "NbB₂ (B site)", "note": "Its own record lists a doubt.", "r²SCAN": 1.24, "r²SCAN+rVV10": 1.21, "PBEsol": 1.65, "RPBE": 1.8}, {"member": "NbB₂ (Nb site)", "note": "That vacancy isn't a plain one: with the guest a host atom leaves its site. Its own record lists a doubt.", "r²SCAN": 1.26, "r²SCAN+rVV10": 1.25, "PBEsol": 1.79, "RPBE": 1.78}, {"member": "MoP (Mo site)", "r²SCAN": 0.92, "r²SCAN+rVV10": 0.94, "PBEsol": 1.36, "RPBE": 1.38}, {"member": "MoP (P site)", "r²SCAN": 0.97, "r²SCAN+rVV10": 1.0, "PBEsol": 1.35, "RPBE": 1.28}, {"member": "RuO₂ (O site)", "note": "Its own record lists a doubt.", "r²SCAN": -0.76, "r²SCAN+rVV10": -0.7, "PBEsol": -0.28, "RPBE": -0.6}, {"member": "RuO₂ (Ru site)", "note": "That vacancy isn't a plain one: with the guest a host atom leaves its site. Its own record lists a doubt.", "r²SCAN": 3.39, "r²SCAN+rVV10": 3.42, "PBEsol": 2.92, "RPBE": 2.63}, {"member": "HfB₂ (B site)", "r²SCAN": 2.73, "r²SCAN+rVV10": 2.71, "PBEsol": 3.1, "RPBE": 3.21}, {"member": "HfB₂ (Hf site)", "r²SCAN": 4.74, "r²SCAN+rVV10": 4.8, "PBEsol": 5.17, "RPBE": 4.84}, {"member": "TaB₂ (B site)", "note": "Its own record lists a doubt.", "r²SCAN": 0.82, "r²SCAN+rVV10": 0.78, "PBEsol": 1.28, "RPBE": 1.38}, {"member": "TaB₂ (Ta site)", "note": "That vacancy isn't a plain one: with the guest a host atom leaves its site. Its own record lists a doubt.", "r²SCAN": -0.29, "r²SCAN+rVV10": -0.3, "PBEsol": 0.33, "RPBE": 0.25}, {"member": "IrO₂ (Ir site)", "note": "That vacancy isn't a plain one: with the guest a host atom leaves its site.", "r²SCAN": 4.4, "r²SCAN+rVV10": 4.39, "PBEsol": 3.74, "RPBE": 3.4}, {"member": "IrO₂ (O site)", "r²SCAN": 0.04, "r²SCAN+rVV10": 0.1, "PBEsol": 0.55, "RPBE": 0.21}], "agreement": {"margin": 0.03, "all methods": {"on_each_member's_sign": {"agree": 15, "disagree": 1}, "on_each_pair's_order": {"agree": 111, "disagree": 6, "too_close_to_tell": 3}}, "r²SCAN+rVV10 against r²SCAN": {"on_each_member's_sign": {"agree": 16, "disagree": 0}, "on_each_pair's_order": {"agree": 118, "disagree": 0, "too_close_to_tell": 2}, "mean_difference": 0.00937, "mean_absolute_difference_as_percent_of_the_mean_size": 1.4, "mean_absolute_difference_in_changes_between_members_as_percent_of_their_mean_size": 1.9}, "PBEsol against r²SCAN": {"on_each_member's_sign": {"agree": 15, "disagree": 1}, "on_each_pair's_order": {"agree": 116, "disagree": 1, "too_close_to_tell": 3}, "mean_difference": 0.319, "mean_absolute_difference_as_percent_of_the_mean_size": 19.3, "mean_absolute_difference_in_changes_between_members_as_percent_of_their_mean_size": 13.0}, "RPBE against r²SCAN": {"on_each_member's_sign": {"agree": 15, "disagree": 1}, "on_each_pair's_order": {"agree": 112, "disagree": 6, "too_close_to_tell": 2}, "mean_difference": 0.221, "mean_absolute_difference_as_percent_of_the_mean_size": 18.5, "mean_absolute_difference_in_changes_between_members_as_percent_of_their_mean_size": 18.8}}}, {"quantity": "the static binding energy of an interstitial guest to the vacancy, positive where they attract, in eV", "methods_and_checks": ["Calculated in VASP, in an ideal crystal, at r²SCAN's structures, which began from learned potentials' searches. The other methods are single points. We found no sound measurement for this sort of guest and host, so these values are unchecked."], "members": [{"member": "TiB₂ (B site)", "r²SCAN": 3.52, "r²SCAN+rVV10": 3.53, "PBEsol": 3.46, "RPBE": 3.36}, {"member": "TiB₂ (Ti site)", "r²SCAN": 3.05, "r²SCAN+rVV10": 3.08, "PBEsol": 3.18, "RPBE": 3.07}, {"member": "ZrB₂ (B site)", "r²SCAN": 3.35, "r²SCAN+rVV10": 3.36, "PBEsol": 3.39, "RPBE": 3.29}, {"member": "ZrB₂ (Zr site)", "r²SCAN": 3.06, "r²SCAN+rVV10": 3.1, "PBEsol": 3.3, "RPBE": 3.17}, {"member": "NbB₂ (B site)", "note": "Its own record lists a doubt.", "r²SCAN": 2.23, "r²SCAN+rVV10": 2.23, "PBEsol": 2.26, "RPBE": 2.21}, {"member": "NbB₂ (Nb site)", "note": "That vacancy isn't a plain one: with the guest a host atom leaves its site. Its own record lists a doubt.", "r²SCAN": 3.37, "r²SCAN+rVV10": 3.46, "PBEsol": 3.61, "RPBE": 3.37}, {"member": "MoP (Mo site)", "r²SCAN": 1.97, "r²SCAN+rVV10": 2.0, "PBEsol": 2.17, "RPBE": 2.08}, {"member": "MoP (P site)", "r²SCAN": 2.8, "r²SCAN+rVV10": 2.85, "PBEsol": 2.97, "RPBE": 2.86}, {"member": "RuO₂ (O site)", "note": "Its own record lists a doubt.", "r²SCAN": 6.49, "r²SCAN+rVV10": 6.4, "PBEsol": 5.94, "RPBE": 6.02}, {"member": "RuO₂ (Ru site)", "note": "That vacancy isn't a plain one: with the guest a host atom leaves its site. Its own record lists a doubt.", "r²SCAN": 2.16, "r²SCAN+rVV10": 2.1, "PBEsol": 1.88, "RPBE": 1.96}, {"member": "HfB₂ (B site)", "r²SCAN": 3.24, "r²SCAN+rVV10": 3.25, "PBEsol": 3.25, "RPBE": 3.12}, {"member": "HfB₂ (Hf site)", "r²SCAN": 3.02, "r²SCAN+rVV10": 3.07, "PBEsol": 3.24, "RPBE": 3.13}, {"member": "TaB₂ (B site)", "note": "Its own record lists a doubt.", "r²SCAN": 1.82, "r²SCAN+rVV10": 1.83, "PBEsol": 1.89, "RPBE": 1.78}, {"member": "TaB₂ (Ta site)", "note": "That vacancy isn't a plain one: with the guest a host atom leaves its site. Its own record lists a doubt.", "r²SCAN": 3.61, "r²SCAN+rVV10": 3.7, "PBEsol": 3.86, "RPBE": 3.55}, {"member": "IrO₂ (Ir site)", "note": "That vacancy isn't a plain one: with the guest a host atom leaves its site.", "r²SCAN": 1.38, "r²SCAN+rVV10": 1.29, "PBEsol": 1.15, "RPBE": 1.24}, {"member": "IrO₂ (O site)", "r²SCAN": 5.44, "r²SCAN+rVV10": 5.29, "PBEsol": 4.78, "RPBE": 5.04}], "agreement": {"margin": 0.03, "all methods": {"on_each_member's_sign": {"agree": 16, "disagree": 0}, "on_each_pair's_order": {"agree": 111, "disagree": 3, "too_close_to_tell": 6}}, "r²SCAN+rVV10 against r²SCAN": {"on_each_member's_sign": {"agree": 16, "disagree": 0}, "on_each_pair's_order": {"agree": 116, "disagree": 0, "too_close_to_tell": 4}, "mean_difference": 0.00187, "mean_absolute_difference_as_percent_of_the_mean_size": 1.6, "mean_absolute_difference_in_changes_between_members_as_percent_of_their_mean_size": 5.4}, "PBEsol against r²SCAN": {"on_each_member's_sign": {"agree": 16, "disagree": 0}, "on_each_pair's_order": {"agree": 112, "disagree": 3, "too_close_to_tell": 5}, "mean_difference": -0.0113, "mean_absolute_difference_as_percent_of_the_mean_size": 6.7, "mean_absolute_difference_in_changes_between_members_as_percent_of_their_mean_size": 22.2}, "RPBE against r²SCAN": {"on_each_member's_sign": {"agree": 16, "disagree": 0}, "on_each_pair's_order": {"agree": 113, "disagree": 2, "too_close_to_tell": 5}, "mean_difference": -0.0788, "mean_absolute_difference_as_percent_of_the_mean_size": 4.1, "mean_absolute_difference_in_changes_between_members_as_percent_of_their_mean_size": 13.7}}}]}